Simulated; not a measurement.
{"reaction": "CuI + SiH2Cl2 → CuCl + SiH2ClI", "what": "Exchange of ligands in the gas: I on Cu changes places with Cl on the Si of SiH2Cl2.", "about": "One reaction of two uncharged molecules in the gas. The first is a precursor for atomic layer or chemical vapour deposition, a fragment of one or the product of its earlier exchanges, and the other a co-reactant, etchant, by-product or radical that it may meet. Such reactions run where doses overlap, and are only analogues of those on a surface. The reaction was listed by rule, so the same pair may react faster in another way, and its molecules may never have been made. Each is taken as a monomer, though some, such as BH3 and many of Al's, dimerise. Formulas show which atoms are joined, and no multiple bonds.", "method": {"program": "PySCF 2.15.1, in Gaussian basis sets with density fitting. Elements beyond Kr have scalar-relativistic core potentials, and lighter ones no relativity.", "search": "The learned potential OrbMol-v2 searched each molecule's shapes, conformers and spins. It sought the path from random guesses with the bonds half made, and by drawing the free molecules together, and followed each saddle down on both sides. Isomers of one complex are taken to interconvert freely.", "structures": "The lowest few forms of each molecule and the lowest path's saddles were relaxed in ωB97X-D3(BJ), in def2-TZVP with def2-SVP on C and H. So were that path's intermediates, and the reactants' complex and the deepest one where the potential binds them by over 34 kJ/mol, in one whole spin. That functional also gave the harmonic vibrations (by finite differences), the dipoles, the Mayer bond orders and the Hirshfeld charges, whose free atoms are spherical, spin-restricted Hartree–Fock ones.", "energies": "Single points on those structures in def2-TZVPD, with no counterpoise correction. ωB97M-V is the main method, and each molecule has the spin that is lowest in it. Open shells are unrestricted, and so is a singlet saddle, pair's complex or molecule with a partly filled d shell, where ωB97X-D3(BJ) finds that lower. Those states were tested for stability only in that functional, from which the others start. The d⁰ molecules of Cr, Ru and Os were tested too, unless a doubt says otherwise, but are taken as open shells only where all four functionals prefer that by 8 kJ/mol or more, since exact exchange favours it. Other singlet molecules are restricted and untested. r²SCAN has no exact exchange, and usually puts barriers too low. Spin–orbit coupling is left out, but for the levels of free O, OH and halogen atoms, which are from separate first-order PBE0 runs in our DFT code.", "CCSD(T)": "On restricted Hartree–Fock orbitals with a frozen core, in def2-TZVPP, plus MP2's change on going to def2-QZVPP. It isn't extrapolated to a complete basis. Transition metals' outer s and p shells, and the d shells of Ga to Br and In to I, are correlated in these valence bases with no counterpoise correction, which overbinds their saddles and complexes (by up to 26 kJ/mol, or 39%, in a few tests in MP2).", "thermal_terms": "Ideal gases at 1 bar, of rigid rotors with unscaled harmonic vibrations, each in one conformer. The entropy of modes under about 100 cm⁻¹ is damped by Grimme's formula. All the methods share these terms.", "rates": "Transition-state theory from the free reactants over each saddle, with Eckart's tunnelling. That is in series with their meeting, as hard spheres 5 Å across, and with the products' parting, by detailed balance with such a meeting (or for a single product, with its falling apart at kT/h). They're forward rates, in the limit of high pressure, with any complex in a steady state. An error of 10 kJ/mol changes one eightfold at 300 °C. The shared entropies' error can be tenfold too, and isn't in the spread."}, "known_errors": ["Against measurements on small molecules, ωB97M-V missed three of our five marks. Its reaction enthalpies are off by 7 kJ/mol on average (8%) in 27 cases with no transition metal, which passed, and by 20 (24%) in 14 with one, which missed. Its 16 rates of abstraction are off threefold on average, which passed. Its 12 other rates are off twentyfold, and their changes between like cases by 106%, which missed. The worst are its only two of transition metals: Ti(NMe2)4 with NH3 is ten million times too slow, for no known reason, and Fe(CO)4 with H2, which changes spin, 20,000 times too fast. Its 20 activation energies are off by 7 kJ/mol (42%), which missed. In that order CCSD(T), which lacks that Ti case, is off by 6%, 16%, elevenfold, eightfold and 21%. Four more cases have no calculated rate. Nearly all the rates are of silanes and germanes, and none is of Mo, W, Ru, Rh or Ir, nor of an exchange between centres, a silylation, an addition to an oxo or a transfer of O.", "In 47 random cases with a rate, most of them small, a separate search from other random starts gave one over ten times higher in 1 (2%), by 300,000 times, and over ten times lower in 2.", "DFT refines only the potential's lowest saddle for a stage, unless that fails. "], "molecules": {"CuI": {"spin": "singlet", "reacting_bonds": ["Cu–I 2.37 Å, order 1.04"], "charges_e": ["Cu +0.36"], "dipole_D": 5.15, "symmetry_number": 1}, "SiH2Cl2": {"spin": "singlet", "reacting_bonds": ["Si–Cl 2.04 Å, order 1.18"], "charges_e": ["Si +0.35"], "dipole_D": 1.23, "symmetry_number": 2}, "CuCl": {"spin": "singlet", "reacting_bonds": ["Cu–Cl 2.08 Å, order 0.94"], "charges_e": ["Cu +0.42"], "dipole_D": 5.57, "symmetry_number": 1}, "SiH2ClI": {"spin": "singlet", "reacting_bonds": ["Si–I 2.41 Å, order 1.18"], "charges_e": ["Si +0.30"], "dipole_D": 1.06, "symmetry_number": 1}}, "reaction_enthalpy_at_298_K_kJ_mol": {"ωB97M-V": 59.9, "PW6B95-D3(BJ)": 61.0, "PBE0-D3(BJ)": 58.4, "r²SCAN-D4": 58.9, "CCSD(T)": 58.1, "range": "2.9 kJ/mol, 5% of their mean size", "signs": "agree"}, "of_which_zero_point_kJ_mol": -1.4, "reaction_entropy_at_298_K_J_mol_K": 7.2, "ωB97M-V_reaction_free_energy_at_1_bar_kJ_mol": {"100 °C": 57.2, "200 °C": 56.5, "300 °C": 55.8, "400 °C": 55.1}, "paths": [{"whole_spin": "singlet", "tries": 216, "path": "The lowest found. A lower one may exist.", "stages": [{"saddle_between": "the reactants' complex and the products' complex, by descents in DFT", "imaginary_mode_cm-1": "136i", "enthalpy_over_the_free_reactants_at_298_K_kJ_mol": {"ωB97M-V": 23.8, "PW6B95-D3(BJ)": 13.4, "PBE0-D3(BJ)": 6.4, "r²SCAN-D4": -35.1, "CCSD(T)": 1.8, "range": "58.9 kJ/mol, 366% of their mean size", "signs": "differ"}, "of_which_zero_point_kJ_mol": 1.3, "entropy_at_298_K_J_mol_K": -147.0, "parting": ["Cu–I 2.36 Å, order 1.00", "Si–Cl 2.80 Å, order 0.25"], "forming": ["Cu–Cl 2.09 Å, order 0.86", "Si–I 3.32 Å, order 0.20"], "other_bonds_between_the_two": ["Cu–Si 2.34 Å, order 0.52"], "charge_on_the_first_reactants_atoms_e": 0.14, "structure_Å": "Cu 0.00 0.00 0.00; I -1.76 1.31 0.86; Cl -0.02 1.52 -3.03; Si 0.78 1.85 -1.21; H 0.24 3.10 -0.66; H 2.25 1.91 -1.19; Cl 1.64 -0.81 -1.01"}], "lowest_complexes_found": [{"what": "the reactants' complex", "enthalpy_over_the_free_reactants_at_298_K_kJ_mol": {"ωB97M-V": -71.8, "PW6B95-D3(BJ)": -73.1, "PBE0-D3(BJ)": -78.0, "r²SCAN-D4": -95.5, "range": "23.7 kJ/mol, 30% of their mean size", "signs": "agree"}, "entropy_at_298_K_J_mol_K": -136.2, "parting": ["Cu–I 2.37 Å, order 1.03", "Si–Cl 2.11 Å, order 0.92"], "forming": ["Cu–Cl 2.24 Å, order 0.48", "Si–I 4.47 Å, order 0.02"], "charge_on_the_first_reactants_atoms_e": -0.15}]}], "rates": {"°C": [100, 200, 300, 400], "log10_rate_constant_cm3_per_molecule_and_s": {"ωB97M-V": [-17.8, -16.7, -16.2, -15.8], "PW6B95-D3(BJ)": [-17.7, -16.0, -15.3, -15.0], "PBE0-D3(BJ)": [-17.4, -15.7, -14.8, -14.5], "r²SCAN-D4": [-17.4, -15.6, -14.5, -13.6], "CCSD(T)": [-17.3, -15.6, -14.6, -14.2], "range": [0.5, 1.1, 1.7, 2.2]}, "ωB97M-V_log10_chance_per_collision": [-8.3, -7.2, -6.7, -6.3], "ωB97M-V_limited_at_300_°C_by": "a saddle", "ωB97M-V_tunnelling_factor_at_the_highest_saddle": [1.0, 1.0, 1.0, 1.0]}, "run_times": ["search over shapes, conformers and spins, with the learned potential OrbMol-v2, 4 runs (2 to 5 atoms): 8 to 13 s each on 4 vCPUs (AMD EPYC, Intel Xeon).", "ωB97X-D3(BJ) relaxations and vibrations, and single points in four functionals, in PySCF, 2 runs (2 atoms): 22 to 67 s each on 16 vCPUs (AMD EPYC).", "ωB97X-D3(BJ) relaxations and vibrations, and single points in four functionals, in PySCF, 2 runs (5 atoms): 66 to 95 s each on 4 vCPUs (AMD EPYC).", "search for a reaction's path, with the learned potential OrbMol-v2, 2 runs (7 atoms): 221 to 240 s each on 16 vCPUs (AMD EPYC).", "ωB97X-D3(BJ) saddle search and vibrations, and single points in four functionals, in PySCF (7 atoms): 798 s on 8 vCPUs (AMD EPYC).", "ωB97X-D3(BJ) relaxation of a complex, its vibrations, and single points in four functionals, in PySCF (7 atoms): 351 s on 8 vCPUs (AMD EPYC).", "CCSD(T) in a triple-zeta basis, and MP2 in that and a quadruple-zeta one, in PySCF (7 atoms): 1,144 s on 16 vCPUs (AMD EPYC).", "CCSD(T) in a triple-zeta basis, and MP2 in that and a quadruple-zeta one, in PySCF, 4 runs (2 to 5 atoms): 59 to 82 s each on 4 vCPUs (AMD EPYC)."]}